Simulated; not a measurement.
{"formula": "SrMo6Se4S4", "space_group": "P1", "property": "plasma frequency and Fermi velocity", "method": {"name": "r²SCAN", "program": "The DFT code and BoltzTraP2 26.3.1", "known_error": "In our tests on 28 metals, its plasma frequencies missed the measured ones by 13% in the median and were mostly too high, most of all in the magnets Fe and FeSn, at 1.7 and 2.6 times the measured."}, "notes": ["BoltzTraP2 interpolated the bands from 2550 irreducible k-points. The sums over the Fermi surface are at 300 K, without spin–orbit coupling. The plasma frequency is Drude's, unscreened. All electrons are taken to have one mean free path λ, which isn't calculated. Correlations that make electrons heavier are left out."], "caution": "Some of these results are doubtful; see the notes after them.", "structure": {"cell": {"a": 6.798, "b": 6.747, "c": 6.751, "alpha": 91.43, "beta": 89.99, "gamma": 91.03}, "sites": [["Sr", "1a", 0, 0, 0], ["Mo", "1a", 0.2516, 0.4013, 0.4433], ["Mo", "1a", 0.4427, 0.546, 0.7541], ["Mo", "1a", 0.4653, 0.7489, 0.4205], ["Mo", "1a", 0.5783, 0.2229, 0.5799], ["Mo", "1a", 0.599, 0.4277, 0.2478], ["Mo", "1a", 0.7824, 0.5723, 0.5609], ["Se", "1a", 0.1436, 0.733, 0.6195], ["Se", "1a", 0.2715, 0.5961, 0.1217], ["Se", "1a", 0.3931, 0.1007, 0.252], ["Se", "1a", 0.7672, 0.3757, 0.8806], ["S", "1a", 0.2687, 0.2238, 0.7422], ["S", "1a", 0.639, 0.8632, 0.7285], ["S", "1a", 0.7754, 0.7454, 0.2582], ["S", "1a", 0.888, 0.2612, 0.3891]], "relaxed_in": "r²SCAN", "starting_structure": "a guess, made by putting other elements into another crystal's structure, and relaxing or resizing it with learned potentials"}, "values": {"plasma_frequency_eV": 0.56, "rms_fermi_velocity_1e5_m_per_s": 1.38, "resistivity_times_mean_free_path_1e-16_ohm_m2": 236, "lowest_plasma_frequency_eV": 0.43, "highest_plasma_frequency_eV": 0.72, "resistivity_times_mean_free_path_along_best_axis_1e-16_ohm_m2": 156, "resistivity_times_mean_free_path_along_worst_axis_1e-16_ohm_m2": 365}, "ground_state": {"method": "r²SCAN", "program": "dft", "energy_above_hull_meV_per_atom": 0, "magnetic_order": "none"}, "notes_on_the_results": {"notes": ["The plasma frequency is 0.72 eV at 15° from c, 0.50 at 13° from the normal to the bc plane and 0.43 at 8° from the normal to the ac plane, with a root mean square of 0.56. On their own k-mesh, these sums have 0.13 states per eV and atom at the Fermi level.", "The resistivity times λ is 156 × 10⁻¹⁶ Ω m² at 12° from c, 281 at 12° from the normal to the bc plane and 365 at 9° from the normal to the ac plane, with a harmonic mean of 236.", "In this method it has few carriers, whose number rests on a slight overlap of the bands, so these figures are only rough.", "The remaining notes are on the crystal's structure and ground state.", "The ground state's bands, in r²SCAN, touch or overlap only slightly, and that functional can close a real gap."]}, "run_times": {"this_property": ["r²SCAN single point with band energies, 8 runs (15 atoms, 144 k-points): from 39 s (bands at 126 k-points) to 2.1 min (bands at 1,275 k-points) on 16 vCPUs (AMD EPYC), summing to 9.2 min.", "BoltzTraP2, band interpolation and Boltzmann transport, 4 runs (15 atoms, 4 bands): from 3 s (126 irreducible k-points) to 40 s (2,550 irreducible k-points) on 4 vCPUs (AMD EPYC), summing to 51 s.", "Together these used 2.5 vCPU-hours."]}}